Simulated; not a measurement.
{"series": "Paramagnetic pairs with an interstitial H in silicon, at the charge -1", "what_changes": "its partner (a small v is a vacancy)", "about": "These values are gathered from the members' own records, and the series may have further members that aren't given here. A pair of members is compared in the methods that have both. The methods disagree on it if two put it in opposite orders, each by more than any stated margin, and it's otherwise too close to tell if one is within that margin. Signs are counted likewise. A percentage is null where the mean size is within the margin. Agreement between methods doesn't show that they're right.", "quantities": [{"quantity": "the principal hyperfine coupling of ²⁹Si, for the shell and along the axis where it's largest in HSE06, in MHz", "methods_and_checks": ["These are calculated by DFT in VASP, in HSE06, a dielectric-dependent PBE0, r²SCAN and PBEsol, all at HSE06's static structure, with no spin–orbit coupling. Even in the hybrids, a small isotropic part can be off by tens of per cent or more for that reason, as each record's tests on radicals show. Each cell has one k-point. For the same spin density a coupling goes as 1/S. Against measured couplings, HSE06's median error in size was 7% for nuclei other than transition-metal guests' own, which passed our check, and 39% for those, which missed it: d³ and d⁵ ions were too small, and the d⁷ and d⁸ ions of Co, Ni and Cu too large."], "members": [{"member": "Ag_Si, S = 1/2", "note": "perhaps not the lowest state", "HSE06": -187.0, "DD-PBE0": -161.0, "r²SCAN": -177.0, "PBEsol": -135.0}, {"member": "Au_Si, S = 1/2", "HSE06": -232.0, "DD-PBE0": -200.0, "r²SCAN": -228.0, "PBEsol": -166.0}, {"member": "v_Si, S = 1", "note": "another state is close", "HSE06": -264.0, "DD-PBE0": -241.0, "r²SCAN": -269.0, "PBEsol": -218.0}], "agreement": {"margin": 1.0, "all methods": {"on_each_member's_sign": {"agree": 3, "disagree": 0}, "on_each_pair's_order": {"agree": 3, "disagree": 0}}, "DD-PBE0 against HSE06": {"on_each_member's_sign": {"agree": 3, "disagree": 0}, "on_each_pair's_order": {"agree": 3, "disagree": 0}, "mean_difference": 27.0, "mean_absolute_difference_as_percent_of_the_mean_size": 11.9, "mean_absolute_difference_in_changes_between_members_as_percent_of_their_mean_size": 11.7}, "r²SCAN against HSE06": {"on_each_member's_sign": {"agree": 3, "disagree": 0}, "on_each_pair's_order": {"agree": 3, "disagree": 0}, "mean_difference": 3.0, "mean_absolute_difference_as_percent_of_the_mean_size": 2.8, "mean_absolute_difference_in_changes_between_members_as_percent_of_their_mean_size": 19.5}, "PBEsol against HSE06": {"on_each_member's_sign": {"agree": 3, "disagree": 0}, "on_each_pair's_order": {"agree": 3, "disagree": 0}, "mean_difference": 54.7, "mean_absolute_difference_as_percent_of_the_mean_size": 24.0, "mean_absolute_difference_in_changes_between_members_as_percent_of_their_mean_size": 26.0}}}]}